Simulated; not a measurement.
{"series": "Br in conducting borides, oxides and phosphides, between the sites", "what_changes": "the host", "about": "These values are gathered from the members' own records, and the series may have further members that aren't given here. A pair of members is compared in the methods that have both. The methods disagree on it if two put it in opposite orders, each by more than any stated margin, and it's otherwise too close to tell if one is within that margin. Signs are counted likewise. A percentage is null where the mean size is within the margin. Agreement between methods doesn't show that they're right.", "quantities": [{"quantity": "the static solution energy from the guest's element, in eV", "methods_and_checks": ["The guest's element is taken as Br₂ gas, which is not its standard state. Calculated in VASP, in an ideal crystal, at r²SCAN's structures, which began from learned potentials' searches. The other methods are single points. We found no sound measurement for this sort of guest and host, so these values are unchecked."], "members": [{"member": "RuO₂", "note": "In its lowest form the guest has taken a host atom's site, and pushed that atom out. Its own record lists a doubt.", "r²SCAN": 6.78, "r²SCAN+rVV10": 6.62, "PBEsol": 6.41, "RPBE": 6.75}, {"member": "IrO₂", "r²SCAN": 7.54, "r²SCAN+rVV10": 7.19, "PBEsol": 6.83, "RPBE": 7.63}], "agreement": {"margin": 0.03, "all methods": {"on_each_member's_sign": {"agree": 2, "disagree": 0}, "on_each_pair's_order": {"agree": 1, "disagree": 0}}, "r²SCAN+rVV10 against r²SCAN": {"on_each_member's_sign": {"agree": 2, "disagree": 0}, "on_each_pair's_order": {"agree": 1, "disagree": 0}, "mean_difference": -0.255, "mean_absolute_difference_as_percent_of_the_mean_size": 3.6, "mean_absolute_difference_in_changes_between_members_as_percent_of_their_mean_size": 25.0}, "PBEsol against r²SCAN": {"on_each_member's_sign": {"agree": 2, "disagree": 0}, "on_each_pair's_order": {"agree": 1, "disagree": 0}, "mean_difference": -0.54, "mean_absolute_difference_as_percent_of_the_mean_size": 7.5, "mean_absolute_difference_in_changes_between_members_as_percent_of_their_mean_size": 44.7}, "RPBE against r²SCAN": {"on_each_member's_sign": {"agree": 2, "disagree": 0}, "on_each_pair's_order": {"agree": 1, "disagree": 0}, "mean_difference": 0.03, "mean_absolute_difference_as_percent_of_the_mean_size": 0.8, "mean_absolute_difference_in_changes_between_members_as_percent_of_their_mean_size": 15.8}}}, {"quantity": "the static migration barrier in the easiest direction, in eV", "methods_and_checks": ["Calculated in VASP, in an ideal crystal, at r²SCAN's structures, which began from learned potentials' searches. The other methods are single points. We found no sound measurement for this sort of guest and host, so these values are unchecked."], "members": [{"member": "RuO₂", "note": "In its lowest form the guest has taken a host atom's site, and pushed that atom out. With vacancies in equilibrium, r²SCAN has at most about 10^-16 of the guests as interstitials at 400 °C. Its own record lists a doubt.", "r²SCAN+rVV10": 0.31, "PBEsol": 0.08, "RPBE": 0.49}, {"member": "IrO₂", "note": "With vacancies in equilibrium, r²SCAN has at most about 10^-20 of the guests as interstitials at 400 °C. Its own record lists a doubt.", "r²SCAN": 0.45, "r²SCAN+rVV10": 0.49, "PBEsol": 0.52, "RPBE": 0.39}]}, {"quantity": "log₁₀ of a lone interstitial's diffusivity in m²/s, in the fastest direction at 400 °C, by transition-state theory with the guest's own vibrations", "methods_and_checks": ["Calculated in VASP, in an ideal crystal, at r²SCAN's structures, which began from learned potentials' searches. The other methods are single points. We found no sound measurement for this sort of guest and host, so these values are unchecked."], "members": [{"member": "RuO₂", "note": "In its lowest form the guest has taken a host atom's site, and pushed that atom out. With vacancies in equilibrium, r²SCAN has at most about 10^-16 of the guests as interstitials at 400 °C. Its own record lists a doubt.", "r²SCAN+rVV10": -9.5, "PBEsol": -7.8, "RPBE": -10.9}, {"member": "IrO₂", "note": "With vacancies in equilibrium, r²SCAN has at most about 10^-20 of the guests as interstitials at 400 °C. Its own record lists a doubt.", "r²SCAN": -10.1, "PBEsol": -10.6, "RPBE": -9.7}]}]}